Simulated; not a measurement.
{"material": "R-3m Ti₅Al₂C₃(0001) on P-4m2 Ga₂AsP(100) [zincblende (110)]", "family": "metals on semiconductors and insulators", "design": {"substrate": "Ga2AsP", "film": "Ti5Al2C3", "fit": 1}, "method": "One abrupt interface between two stoichiometric slabs in vacuum, at 0 K, with the film strained to the substrate. Indices are on the axes of each space group's standard setting. Each crystal was relaxed beforehand in r²SCAN+rVV10 in VASP. The learned potential PET-MAD ranked its faces and endings, and with D3 chose the arrangement, and but for magnetic metals and some other magnets set the film's thinning and inner displacements and each slab's far face, which DFT holds as they are. r²SCAN+rVV10 in our DFT code (PAW, 480 eV, dipole correction) relaxed up to 6 Å on each side of the interface, and the same atoms of each slab alone, for up to three pairs of endings. The values are those of the pair with the highest work of separation less the cost of its two cuts, which is the potential's less what the bare slabs gain in DFT. Band edges are those of the unstrained bulk crystals in HSE06, plus any spin–orbit shift from r²SCAN in VASP, lined up by the atoms' potentials in each slab's middle, and followed to the interface along any field there.", "check_against_measurements": {"summary": "The barriers were compared with published measurements on 249 pairs, whatever face was measured and with a pair's two barriers related by its measured gap, and were 0.45 eV off for electrons and 0.53 for holes (root mean square), with the largest misses on wide gaps. Their differences between two substrates under one metal beat predicting none, though for electrons only narrowly without the gaps of over 5 eV, but those between two metals on one substrate didn't: they were 0.44 eV off against 0.38, though 70% of those measured at 0.2 eV or more had the right sign. The works were compared with those of 62 pairs, mostly from liquid drops on ceramics or glass and then raised by 28% (the median by which the solid metals' calculated surface energies exceed their liquids' measured surface tensions), and were 0.76 J/m² too high on average, most of all on nitrides, SiC and diamond, and their differences were worse than predicting none (1.04 against 0.54 J/m²). The dipole is unchecked. Where two metals' barriers were calculated to differ by 0.65 eV or more, the measured difference was typically a third of that, so a ranking of metals is the calculation's, and may not hold in real contacts. The 25 electron barriers that were calculated at 0.6 eV or less, with 1.5 eV or more for holes, were 0.5 eV too low on average. About a fifth of the library was added after this comparison: most of its magnets, ordered alloys and semimetals, every crystal of over 24 atoms, and those with Pr, Nd or a noble gas. Eleven electron barriers with those metals, seven of them Cr's, were then 0.77 eV off, or 0.43 without Cr on BN, which was 2.2 eV too low. Three more were stopped unfinished.", "properties": {"electron barrier": {"bar": "missed, with an error in a change of substrate of 0.63 eV, against a bar of 0.40 and 1.31 for predicting no change", "least_change_taken_as_resolved": "0.65 eV"}, "hole barrier": {"bar": "missed, with an error in a change of substrate of 0.80 eV, against a bar of 0.40 and 1.71 for predicting no change", "least_change_taken_as_resolved": "0.8 eV"}}, "failed": {"a barrier's change between two metals on one substrate": "an error of 0.44 eV, against a bar of 0.40 and 0.38 for predicting no change", "work of separation": "an error in a change of 1.04 J/m², against a bar of 0.45 and 0.54 for predicting no change"}}, "known_limit": "Against measurements of liquid metals on crystals with a gap, this method's works of separation did worse than predicting no change. They are those of ideal, clean faces, and can be many times the measured ones, above all on diamond, SiC and nitrides.", "warnings": ["Under this face, Ga₂AsP's ordered cell has planes with unlike shares of As and P, where a random alloy's are alike. So its bare levels and the values belong to this ordering and ending, and needn't be the alloy's.", "Ga₂AsP is a small ordered cell, which stands for a crystal whose mixed atoms are usually disordered. Its gap and band edges may differ from a random one's by a few tenths of an eV.", "Nothing tests how far the two crystals would react in time, or whether this interface could be grown. Other faces, endings or oxygen contents can give very different values."], "caution": "Some of these results are doubtful; see the notes after them.", "substrate": {"formula": "Ga2AsP", "space_group": "P-4m2", "lattice_lengths_A": [3.912, 3.912, 5.561], "face": "(100)", "cells_in_the_ending": 1, "outer_planes_before_relaxing": "GaP, GaAs at 2.0 Å", "on_the_relaxed_bare_face": "each element's outermost atom lies at a depth of 0.0 Å for P, 0.5 Å for Ga and 2.1 Å for As", "hse06_gap_eV": 1.76, "r2scan_rvv10_gap_without_spin_orbit_coupling_eV": 1.45, "spin_orbit_coupling_included": true, "bare_ionisation_energy_eV": 5.4, "bare_electron_affinity_eV": 3.64}, "film": {"formula": "Ti5Al2C3", "space_group": "R-3m", "lattice_lengths_A": [3.061, 3.061, 48.44], "face": "(0001)", "cells_in_the_ending": 1, "outer_planes_before_relaxing": "Ti, C at 1.1 Å, Ti at 2.4 Å", "on_the_relaxed_bare_face": "each element's outermost atom lies at a depth of 0.0 Å for Ti, 1.0 Å for C and 7.0 Å for Al", "note": "The lattice lengths are the unstrained crystal's, and the bare levels the strained film's.", "bare_work_function_eV": 4.81}, "fit": "8 cells of Ti₅Al₂C₃(0001) on 3 of Ga₂AsP(100), with [10-10] along [001], in 65.3 Å² and 152 atoms; the film is strained by +4.9% and −4.1% in the plane and +0.1% along its normal", "values": {"electron_barrier_eV": 0.81, "hole_barrier_eV": 0.95, "work_of_separation_J_per_m2": 3.24, "shortest_distance_across_A": 2.4, "interface_dipole_eV": 0.36}, "standard_errors": {"work_of_separation_J_per_m2": 0.02, "electron_barrier_eV": 0.03, "hole_barrier_eV": 0.03, "interface_dipole_eV": 0.02, "shortest_distance_across_A": 0.05}, "definitions": {"electron_barrier_eV": "The substrate's conduction edge less the Fermi level.", "hole_barrier_eV": "The Fermi level less the substrate's valence edge.", "work_of_separation_J_per_m2": "The energy to part the interface into two relaxed slabs, with the film still strained.", "shortest_distance_across_A": "The shortest distance between an atom of the substrate and one of the film.", "interface_dipole_eV": "How far joining raises the film's levels against the substrate's, from where a common vacuum level puts them.", "standard_errors": "Rough allowances for tied endings, a field in a slab, charge in r²SCAN's bands or a semimetal's gap on the k-mesh. They aren't statistical, and leave out the method's own error."}, "search": ["the learned potential PET-MAD, with D3's dispersion, relaxed 96 placings of 6 pairs of endings, and has a work of separation of 3.32 J/m² for this one", "Ga₂AsP ends, before relaxing and in one cell of its face, in GaP, GaAs at 2.0 Å", "Ti₅Al₂C₃ ends, before relaxing and in one cell of its face, in Ti, C at 1.1 Å, Ti at 2.4 Å", "Ga₂AsP's indices are on its ordered cell's axes, and its (100) is the (110) face of its parent zincblende"], "other_endings": ["in the same DFT with Ga₂AsP ending in GaAs, GaP at 2.0 Å, which ranks 0.03 J/m² behind: electron barrier 0.87 eV, hole barrier 0.89 eV, dipole +0.32 eV and work of separation 3.21 J/m², with a bare ionisation energy of 5.38 eV for Ga₂AsP and Ti–As nearest across (its joined cell's furthest atom, of As, moved 0.96 Å; less sure, for the start of a reaction or of mixing)", "another pair of endings ties with the first, in this ranking or in the potential's alone, so its values could have come first"], "bonding": "shortest distance across 2.40 Å (Ti–P, the film's atom first); contacts within 1.17 times their covalent radii and 0.7 Å of both atoms' shortest: Ti–P 12.3 per nm² at 2.40–2.82 Å, Ti–Ga 12.3 per nm² at 2.49–3.16 Å", "structure": {"cell_A": [[0.0, 5.561, 0.0], [-11.737, 0.0, 0.0], [0.0, 0.0, 51.2]], "symbols": "Ga As Ga P Ga As Ga P Ga As Ga P Ga As Ga P Ga As Ga P Ga As Ga P Ga As Ga P Ga As Ga P Ga As Ga P Ga As Ga P Ga As Ga P Ga As Ga P Ga As Ga P Ga As Ga P Ga As Ga P Ga As Ga P Ga As Ga P Ga As Ga P Al Ti C Ti Al Ti C Ti C Ti Al Ti C Ti Al Ti C Ti C Ti Al Ti C Ti Al Ti C Ti C Ti Al Ti C Ti Al Ti C Ti C Ti Al Ti C Ti Al Ti C Ti C Ti Al Ti C Ti Al Ti C Ti C Ti Al Ti C Ti Al Ti C Ti C Ti Al Ti C Ti Al Ti C Ti C Ti", "substrate_atoms": 72, "positions_from_the_learned_potential_A": [[-5.87, 4.55, 7.47], [-7.82, 0.17, 6.73], [-7.82, 1.43, 8.85], [-5.86, 2.78, 9.0], [-5.86, 4.15, 10.95], [-7.82, 0.04, 10.89], [-7.82, 1.44, 12.88], [-5.87, 2.78, 12.88], [-5.87, 4.12, 14.83], [-7.82, 0.0, 14.83], [-7.82, 1.44, 16.79], [-5.87, 2.78, 16.79], [-5.87, 4.12, 18.75], [-7.82, 0.0, 18.75], [-7.82, 1.44, 20.7], [-5.87, 2.78, 20.7], [-5.87, 4.12, 22.66], [-7.82, 0.0, 22.66], [-7.83, 1.5, 24.54], [-5.85, 2.79, 24.67], [-5.95, 4.15, 26.63], [-7.86, 0.05, 26.45], [-7.91, 1.1, 28.56], [-6.4, 3.43, 28.83], [-1.96, 4.55, 7.47], [-3.91, 0.17, 6.73], [-3.91, 1.43, 8.85], [-1.95, 2.78, 9.0], [-1.95, 4.15, 10.95], [-3.91, 0.04, 10.89], [-3.91, 1.44, 12.88], [-1.96, 2.78, 12.88], [-1.96, 4.12, 14.83], [-3.91, 0.0, 14.83], [-3.91, 1.44, 16.79], [-1.96, 2.78, 16.79], [-1.96, 4.12, 18.75], [-3.91, 0.0, 18.75], [-3.91, 1.44, 20.7], [-1.96, 2.78, 20.7], [-1.96, 4.12, 22.66], [-3.91, 0.0, 22.66], [-3.91, 1.39, 24.65], [-1.97, 2.75, 24.62], [-1.91, 4.07, 26.57], [-3.89, 5.5, 26.64], [-3.42, 1.08, 28.7], [-1.59, 2.94, 28.65], [-9.78, 4.55, 7.47], [-11.74, 0.17, 6.73], [-11.73, 1.43, 8.85], [-9.78, 2.78, 9.0], [-9.78, 4.15, 10.95], [-11.73, 0.04, 10.89], [0.0, 1.44, 12.88], [-9.78, 2.78, 12.88], [-9.78, 4.12, 14.83], [0.0, 0.0, 14.83], [0.0, 1.44, 16.79], [-9.78, 2.78, 16.79], [-9.78, 4.12, 18.75], [0.0, 0.0, 18.75], [0.0, 1.44, 20.7], [-9.78, 2.78, 20.7], [-9.78, 4.12, 22.66], [0.0, 0.0, 22.66], [-11.73, 1.48, 24.54], [-9.78, 2.79, 24.61], [-9.78, 4.1, 26.58], [-11.72, 5.52, 26.4], [-11.64, 1.02, 28.49], [-9.86, 2.9, 28.64], [-2.65, 4.18, 44.47], [-1.18, 3.2, 42.24], [-1.18, 5.05, 41.08], [-2.65, 4.12, 39.94], [-1.19, 3.17, 37.69], [-2.65, 4.12, 35.4], [-1.17, 5.06, 34.33], [-1.17, 3.22, 33.03], [-2.67, 4.15, 31.75], [-1.23, 5.04, 30.6], [-5.58, 4.18, 44.47], [-4.12, 3.2, 42.24], [-4.12, 5.05, 41.08], [-5.59, 4.12, 39.94], [-4.12, 3.17, 37.69], [-5.59, 4.12, 35.4], [-4.12, 5.06, 34.35], [-4.12, 3.2, 33.06], [-5.59, 4.11, 31.8], [-4.16, 5.09, 30.72], [-4.12, 1.4, 44.47], [-2.65, 0.42, 42.24], [-2.65, 2.27, 41.08], [-4.12, 1.34, 39.94], [-2.65, 0.39, 37.69], [-4.12, 1.34, 35.4], [-2.64, 2.28, 34.34], [-2.63, 0.41, 33.05], [-4.12, 1.31, 31.84], [-2.68, 2.28, 30.77], [-8.52, 4.18, 44.47], [-7.05, 3.2, 42.24], [-7.05, 5.05, 41.08], [-8.52, 4.12, 39.94], [-7.05, 3.17, 37.69], [-8.52, 4.12, 35.4], [-7.07, 5.06, 34.34], [-7.06, 3.2, 33.05], [-8.52, 4.17, 31.71], [-7.03, 5.05, 30.68], [-7.05, 1.4, 44.47], [-5.59, 0.42, 42.24], [-5.59, 2.27, 41.08], [-7.05, 1.34, 39.94], [-5.59, 0.39, 37.69], [-7.05, 1.34, 35.4], [-5.59, 2.28, 34.34], [-5.6, 0.41, 33.06], [-7.04, 1.36, 31.76], [-5.55, 2.25, 30.71], [-11.45, 4.18, 44.47], [-9.99, 3.2, 42.24], [-9.99, 5.05, 41.08], [-11.45, 4.12, 39.94], [-9.99, 3.17, 37.69], [-11.46, 4.12, 35.4], [-9.99, 5.06, 34.32], [-9.99, 3.21, 33.01], [-11.46, 4.16, 31.67], [-9.99, 5.07, 30.59], [-9.98, 1.4, 44.47], [-8.52, 0.42, 42.24], [-8.52, 2.27, 41.08], [-9.99, 1.34, 39.94], [-8.52, 0.39, 37.69], [-9.99, 1.34, 35.4], [-8.53, 2.28, 34.33], [-8.53, 0.44, 33.01], [-9.98, 1.36, 31.67], [-8.48, 2.36, 30.66], [-1.18, 1.4, 44.47], [-11.45, 0.42, 42.24], [-11.45, 2.27, 41.08], [-1.18, 1.34, 39.94], [-11.46, 0.39, 37.69], [-1.19, 1.34, 35.4], [-11.45, 2.28, 34.32], [-11.45, 0.43, 33.0], [-1.18, 1.34, 31.72], [-11.47, 2.34, 30.63]], "relaxed_positions_A": [[-5.87, 4.55, 7.47], [-7.82, 0.17, 6.73], [-7.82, 1.43, 8.85], [-5.86, 2.78, 9.0], [-5.86, 4.15, 10.95], [-7.82, 0.04, 10.89], [-7.82, 1.44, 12.88], [-5.87, 2.78, 12.88], [-5.87, 4.12, 14.83], [-7.82, 0.0, 14.83], [-7.82, 1.44, 16.79], [-5.87, 2.78, 16.79], [-5.87, 4.12, 18.75], [-7.82, 0.0, 18.75], [-7.82, 1.44, 20.7], [-5.87, 2.78, 20.7], [-5.87, 4.12, 22.66], [-7.82, 0.0, 22.66], [-7.84, 1.49, 24.57], [-5.86, 2.79, 24.67], [-5.92, 4.17, 26.63], [-7.88, 0.01, 26.46], [-7.95, 0.98, 28.62], [-6.21, 3.52, 28.88], [-1.96, 4.55, 7.47], [-3.91, 0.17, 6.73], [-3.91, 1.43, 8.85], [-1.95, 2.78, 9.0], [-1.95, 4.15, 10.95], [-3.91, 0.04, 10.89], [-3.91, 1.44, 12.88], [-1.96, 2.78, 12.88], [-1.96, 4.12, 14.83], [-3.91, 0.0, 14.83], [-3.91, 1.44, 16.79], [-1.96, 2.78, 16.79], [-1.96, 4.12, 18.75], [-3.91, 0.0, 18.75], [-3.91, 1.44, 20.7], [-1.96, 2.78, 20.7], [-1.96, 4.12, 22.66], [-3.91, 0.0, 22.66], [-3.91, 1.42, 24.64], [-1.97, 2.77, 24.63], [-1.93, 4.07, 26.63], [-3.89, 5.55, 26.62], [-3.69, 1.21, 28.7], [-1.64, 3.06, 28.78], [-9.78, 4.55, 7.47], [-11.74, 0.17, 6.73], [-11.73, 1.43, 8.85], [-9.78, 2.78, 9.0], [-9.78, 4.15, 10.95], [-11.73, 0.04, 10.89], [0.0, 1.44, 12.88], [-9.78, 2.78, 12.88], [-9.78, 4.12, 14.83], [0.0, 0.0, 14.83], [0.0, 1.44, 16.79], [-9.78, 2.78, 16.79], [-9.78, 4.12, 18.75], [0.0, 0.0, 18.75], [0.0, 1.44, 20.7], [-9.78, 2.78, 20.7], [-9.78, 4.12, 22.66], [0.0, 0.0, 22.66], [-11.74, 1.46, 24.57], [-9.79, 2.78, 24.61], [-9.79, 4.05, 26.62], [-11.73, 5.51, 26.44], [-11.68, 1.01, 28.55], [-9.84, 2.97, 28.75], [-2.66, 4.1, 44.54], [-1.2, 3.12, 42.3], [-1.2, 4.97, 41.15], [-2.66, 4.04, 40.01], [-1.2, 3.09, 37.75], [-2.66, 4.04, 35.47], [-1.19, 4.98, 34.39], [-1.19, 3.12, 33.1], [-2.68, 4.04, 31.81], [-1.23, 4.95, 30.69], [-5.59, 4.1, 44.54], [-4.13, 3.12, 42.3], [-4.13, 4.97, 41.15], [-5.6, 4.04, 40.01], [-4.13, 3.09, 37.75], [-5.6, 4.04, 35.47], [-4.13, 4.98, 34.41], [-4.13, 3.11, 33.12], [-5.6, 4.03, 31.86], [-4.15, 4.98, 30.76], [-4.13, 1.32, 44.54], [-2.66, 0.34, 42.3], [-2.66, 2.19, 41.15], [-4.13, 1.26, 40.01], [-2.66, 0.31, 37.75], [-4.13, 1.26, 35.47], [-2.66, 2.2, 34.4], [-2.65, 0.33, 33.11], [-4.13, 1.21, 31.88], [-2.68, 2.16, 30.81], [-8.53, 4.1, 44.54], [-7.06, 3.12, 42.3], [-7.06, 4.97, 41.15], [-8.53, 4.04, 40.01], [-7.07, 3.09, 37.75], [-8.53, 4.04, 35.47], [-7.07, 4.98, 34.4], [-7.07, 3.12, 33.11], [-8.53, 4.07, 31.79], [-7.04, 4.99, 30.75], [-7.06, 1.32, 44.54], [-5.6, 0.34, 42.3], [-5.6, 2.19, 41.15], [-7.06, 1.26, 40.01], [-5.6, 0.31, 37.75], [-7.07, 1.26, 35.47], [-5.6, 2.2, 34.4], [-5.61, 0.33, 33.12], [-7.06, 1.27, 31.83], [-5.57, 2.17, 30.76], [-11.46, 4.1, 44.54], [-10.0, 3.12, 42.3], [-10.0, 4.97, 41.15], [-11.47, 4.04, 40.01], [-10.0, 3.09, 37.75], [-11.47, 4.04, 35.47], [-10.0, 4.99, 34.38], [-10.0, 3.12, 33.08], [-11.47, 4.07, 31.77], [-10.0, 4.95, 30.68], [-9.99, 1.32, 44.54], [-8.53, 0.34, 42.3], [-8.53, 2.19, 41.15], [-10.0, 1.26, 40.01], [-8.53, 0.31, 37.75], [-10.0, 1.26, 35.47], [-8.54, 2.21, 34.39], [-8.54, 0.35, 33.09], [-10.0, 1.27, 31.76], [-8.5, 2.24, 30.74], [-1.19, 1.32, 44.54], [-11.47, 0.34, 42.3], [-11.47, 2.19, 41.15], [-1.2, 1.26, 40.01], [-11.47, 0.31, 37.75], [-1.2, 1.26, 35.47], [-11.47, 2.2, 34.38], [-11.46, 0.35, 33.07], [-1.19, 1.26, 31.79], [-11.47, 2.26, 30.7]], "largest_force_eV_per_A": 0.071}, "notes_on_the_results": {"warnings": ["The crystals have begun to react or mix, and the values include that. These atoms have lost at least half of their shortest bonds to their own crystal, and are bonded to the other: 1 P of Ga₂AsP (from Ga to Ti)."]}, "run_times": ["structure search with the learned potential PET-MAD and D3 (152 atoms): 331 s on 16 vCPUs (AMD EPYC).", "r²SCAN+rVV10 potentials and edges of a bulk crystal in our DFT code (4 atoms): 7 s on 16 vCPUs (Intel Xeon).", "HSE06 band edges of a bulk crystal in our DFT code (4 atoms): 6 s on 16 vCPUs (AMD EPYC).", "r²SCAN+rVV10 relaxation of a slab in our DFT code, 5 runs (72 to 152 atoms): 45 to 996 s each on 16 vCPUs (AMD EPYC, Intel Xeon).", "r²SCAN+rVV10 single point of a slab in our DFT code, 2 runs (152 atoms): 223 to 505 s each on 60 vCPUs (Intel Xeon).", "r²SCAN+rVV10 single point of a slab in our DFT code, 3 runs (72 to 80 atoms): 95 to 156 s each on 16 vCPUs (AMD EPYC, Intel Xeon)."]}